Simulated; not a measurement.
{"formula": "Fr2LiTlCl6", "space_group": "Fm-3m", "property": "orbital make-up of the electronic states", "method": {"name": "r²SCAN+rVV10, with Löwdin's projections of the states", "program": "our DFT code", "known_error": "In our tests on 61 crystals, our DFT code and VASP agreed within 0.05 eV on a centre and 1 point on a share nine times in ten, but another choice of orbitals often changes a share by 10 to 60% of itself, and typically moves a centre by 0.1 eV, or by 0.3 for an early metal's d and 0.7 for a metal's p."}, "notes": ["Our DFT code projects the states on free atoms' orbitals, made orthogonal by Löwdin's method, and our own script averages over energy, so counts and shares are approximate.", "A shell's centre is the mean energy of the middle 80% of its filled states, over all its element's atoms, and its marks are the means around their 10% and 90% points. Its count includes its share of the bonds, so a formally empty shell has one too.", "Energies are from the valence-band top, and states are counted down to −17 eV. A shell may have gaps between its marks, so its centre is a mean and needn't be a level. Weight in a distant band can pull a mark far out, and the centre too.", "The shares of the highest filled and the lowest empty state are means over any states that are degenerate with them. Those within 0.3 eV can differ, since a flatter band nearby can outweigh that state.", "The rest of the states lies in shells that aren't named, such as most elements' outer s, or in no orbital, as between the atoms. Most metals' empty p shells aren't projected on, so their neighbours' counts and shares take in part of that weight.", "These states are calculated without spin–orbit coupling, which would split Tl 6p.", "The remaining notes are on the crystal's structure and ground state.", "Nearly all the compounds of Fr from which the hull is built are copies of like elements' compounds, so a missing competing phase is likelier than usual.", "The gap of a halide in r²SCAN+rVV10 is typically 25 to 35% too narrow, by our tests."], "values": {"filled_shells": {"Tl 6s": {"electrons_per_atom": 1.0, "centre_eV": -5.64, "lower_mark_eV": -12.4, "upper_mark_eV": -5.0}, "Tl 6p": {"electrons_per_atom": 1.3, "centre_eV": null, "lower_mark_eV": null, "upper_mark_eV": -1.8}, "Cl 3p": {"electrons_per_atom": 5.6, "centre_eV": -0.95, "lower_mark_eV": -3.0, "upper_mark_eV": -0.2}}, "shares_within_0.3_eV_of_the_valence_band_top_percent": {"Cl 3p": 97, "the rest": 2}, "shares_within_0.3_eV_of_the_conduction_band_bottom_percent": {"Tl 6s": 45, "Cl 3p": 38, "the rest": 18}, "shares_of_the_highest_filled_state_percent": {"Cl 3p": 100}, "shares_of_the_lowest_empty_state_percent": {"Tl 6s": 45, "Cl 3p": 33, "the rest": 22}}, "structure": {"cell": {"a": 10.416}, "sites": [["Fr", "8c", 0.25, 0.25, 0.25], ["Li", "4a", 0, 0, 0], ["Tl", "4b", 0.5, 0.5, 0.5], ["Cl", "24e", 0.2499, 0, 0]], "relaxed_in": "r²SCAN+rVV10", "starting_structure": "a guess, made by putting other elements into another crystal's structure, with its cell estimated from like compounds, by learned potentials and a fit to DFT's volumes"}, "ground_state": {"method": "r²SCAN+rVV10", "program": "our DFT code", "energy_above_hull_meV_per_atom": 0, "magnetic_order": "none"}, "notes_on_the_results": {"notes": ["Part of Tl 6p lies far down, among the s bands, which pull its lower mark down to −13.4 eV, and can pull its centre too, which comes out at −6.65 eV, so neither is given as a value."]}, "run_times": {"this_property": ["Our DFT code, r²SCAN+rVV10 single point with density of states (10 atoms, 4×4×4 k-mesh, 9×9×9 k-mesh for the density of states): 18 s on 16 vCPUs (Intel Xeon)."]}}